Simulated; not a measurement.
{"formula": "V2CSe2", "space_group": "P-3m1", "property": "magnetic ground state among collinear orders", "method": {"name": "r²SCAN+rVV10", "program": "dft", "known_error": "On metals of V to Ni other than oxides and halides in our tests, it told rightly whether a magnet has a net moment or is an antiferromagnet in 82 of 96, made strong magnets' net moments 14% too large on average, and gave moments to 13 of 22 that have no magnetic order. Its competing phases and elements may have used any of our builds. Put on one zero, their energies agreed within 0.13 meV per atom in nine of ten, but about one magnetic run in fifty ended in another state."}, "notes": ["The moments are spins alone, and a site's is that within a sphere whose radius is about 0.4 of its atom's shortest bond.", "Plain r²SCAN's moments in the antiferromagnetic metals that we tested were about right where the measured ones are large, but 1 to 2 μB too high where those are about 2 μB or less. Plain r²SCAN also gives moments, small or large, to many metals that have no magnetic order."], "caution": "Some of these results are doubtful; see the notes after them.", "values": {"magnetic_order": "antiferromagnetic", "kind_of_order_is_decided_in_this_method": false, "net_moment_μB_per_formula_unit": 0.0, "site_moments_μB": {"V": [0.19, -0.19]}, "list_of_orders": [{"order": "the ground state's order (spins opposed in 1/3 of the V–V pairs at 2.77 Å and 1/3 at 6.98 Å)", "energy_meV_per_magnetic_atom": -0.7}, {"order": "no moments", "energy_meV_per_magnetic_atom": 0}]}, "structure": {"cell": {"a": 3.118, "c": 8.848}, "sites": [["V", "2d", "1/3", "2/3", 0.119], ["C", "1a", 0, 0, 0], ["Se", "2d", "1/3", "2/3", 0.6872]], "relaxed_in": "r²SCAN+rVV10", "starting_structure": "a guess, made by putting other elements into a known structure and scaling its cell"}, "ground_state": {"method": "r²SCAN+rVV10", "program": "dft", "energy_above_hull_meV_per_atom": 104}, "notes_on_the_results": {"notes": ["By their coarse meshes of k-points, the list's energies can be several meV off.", "The magnetic order is undecided, since the lowest states are too close to rank with confidence. The values are for one of them. Spins are opposed in 1/3 of the V–V pairs at 2.77 Å and in 2/3 at 3.12 Å. The spins form alternating (102) layers, 2.3 Å apart. DFT often gives a metal weak moments that the real one lacks, so this one's may not be real.", "This is the lowest state found from 14 collinear starts. The list's distances and energies, per V, are from rougher runs with fewer k-points, on the structure relaxed from parallel spins. With the two compared states relaxed and with the full k-points, this state lies 0.8 meV per V below the state without moments."]}}